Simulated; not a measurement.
{"formula": "Ti5NbMn6", "space_group": "Immm", "property": "plasma frequency and Fermi velocity", "method": {"name": "r²SCAN", "program": "The DFT code and BoltzTraP2 26.3.1", "known_error": "In our tests on 28 metals, its plasma frequencies missed the measured ones by 13% in the median and were mostly too high, most of all in the magnets Fe and FeSn, at 1.7 and 2.6 times the measured."}, "notes": ["BoltzTraP2 interpolated the bands from 1455 irreducible k-points. The sums over the Fermi surface are at 300 K, without spin–orbit coupling. The plasma frequency is Drude's, unscreened. All electrons are taken to have one mean free path λ, which isn't calculated. Correlations that make electrons heavier are left out.", "These are the figures of the magnetic order that is given, and can change much with that order.", "The remaining notes are on the crystal's structure and ground state.", "r²SCAN can give a metal moments that are too large, or that the real one lacks, and can choose the wrong order."], "structure": {"cell": {"a": 4.265, "b": 6.034, "c": 12.808}, "sites": [["Ti", "2a", 0, 0, 0], ["Ti", "4i", 0, 0, 0.3295], ["Ti", "4j", 0.5, 0, 0.166], ["Nb", "2d", 0.5, 0, 0.5], ["Mn", "4h", 0, 0.2495, 0.5], ["Mn", "8l", 0, 0.2502, 0.1666]], "relaxed_in": "r²SCAN", "starting_structure": "a guess, made by putting other elements into another crystal's structure, and relaxing or resizing it with learned potentials"}, "values": {"plasma_frequency_eV": 4.83, "rms_fermi_velocity_1e5_m_per_s": 4.02, "resistivity_times_mean_free_path_1e-16_ohm_m2": 9.29, "lowest_plasma_frequency_eV": 4.53, "highest_plasma_frequency_eV": 5.25, "resistivity_times_mean_free_path_along_best_axis_1e-16_ohm_m2": 7.64, "resistivity_times_mean_free_path_along_worst_axis_1e-16_ohm_m2": 10.6, "spin_polarisation_of_current_percent": -38}, "ground_state": {"method": "r²SCAN", "program": "dft", "energy_above_hull_meV_per_atom": 17, "magnetic_order": "ferrimagnetic"}, "notes_on_the_results": {"notes": ["The plasma frequency is 5.25 eV along b, 4.69 along c and 4.53 along a, with a root mean square of 4.83.", "The resistivity times λ is 7.64 × 10⁻¹⁶ Ω m² along b, 10.2 along c and 10.6 along a, with a harmonic mean of 9.29.", "The mean plasma frequency is 2.69 eV for the majority spin and 4.02 eV for the minority spin, which add in squares. In these sums the two spins have 0.09 and 0.67 states per eV and atom, with root-mean-square velocities of 6.61 and 3.55 × 10⁵ m/s. With one relaxation time, the current's spin polarisation is 38%, in favour of the minority spin."]}, "run_times": {"this_property": ["r²SCAN single point with band energies, 10 runs (12 atoms, 540 k-points, spin-polarised): from 25 s (bands at 93 k-points) to 57 s (bands at 320 k-points) on 16 vCPUs, summing to 6.5 min.", "BoltzTraP2, band interpolation and Boltzmann transport, 4 runs (12 atoms): from 13 s (21 bands, 93 irreducible k-points) to 25 s (21 bands, 1,455 irreducible k-points) on 4 vCPUs (AMD EPYC), summing to 67 s.", "Together these used 1.8 vCPU-hours."]}}